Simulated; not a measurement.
{"formula": "AgTeO4", "space_group": "Pca2_1", "property": "magnetic ground state among collinear orders", "method": {"name": "r²SCAN", "program": "dft", "known_error": "On insulators without a U in our tests, it told rightly whether a magnet has a net moment or is an antiferromagnet in 124 of 135, missed measured ordered moments by 0.4 μB on average, and gave an order to 9 of 22 that really have none. Its competing phases and elements may have used any of our builds. Put on one zero, their energies agreed within 0.13 meV per atom in nine of ten, but about one magnetic run in fifty ended in another state."}, "notes": ["The moments are spins alone, and a site's is that within a sphere whose radius is about 0.4 of its atom's shortest bond.", "A label such as O1 counts that element's sites, in the structure's order.", "The values with spin–orbit coupling rest on a further run, with no atom moved and the spins started along c. All the others leave it out."], "caution": "Some of these results are doubtful; see the notes after them.", "structure": {"cell": {"a": 5.428, "b": 4.854, "c": 11.11}, "sites": [["Ag", "4a", 0.2282, 0.2458, 0], ["Te", "4a", 0.0889, 0.7508, 0.2442], ["O", "4a", 0.0513, 0.6088, 0.0851], ["O", "4a", 0.091, 0.8886, 0.4041], ["O", "4a", 0.1219, 0.9471, 0.6869], ["O", "4a", 0.2104, 0.4443, 0.7963]], "relaxed_in": "r²SCAN", "starting_structure": "a guess, made by putting other elements into another crystal's structure, and relaxing or resizing it with learned potentials"}, "values": {"magnetic_order": "antiferromagnetic", "kind_of_order_is_decided_in_this_method": true, "net_moment_μB_per_formula_unit": 0.0, "site_moments_μB": {"Ag": [0.37, -0.37], "O1": [0.04, -0.04], "O2": [0.05, -0.05]}, "with_spin_orbit": {"sizes_of_spin_moments_μB": {"Ag": 0.37}}, "without_it_on_the_same_k_points": {"sizes_of_spin_moments_μB": {"Ag": 0.37}}, "list_of_orders": [{"order": "the ground state's order (spins opposed in all of the Ag–Ag pairs at 3.67 Å, none at 4.86 Å and all at 5.56 Å)", "energy_meV_per_magnetic_atom": 0}, {"order": "spins opposed in all of the Ag–Ag pairs at 3.67 Å, none at 4.86 Å and half at 5.56 Å", "energy_meV_per_magnetic_atom": 0.8}, {"order": "spins opposed in all of the Ag–Ag pairs at 3.67 Å, none at 4.86 Å and none at 5.56 Å", "energy_meV_per_magnetic_atom": 2.1}, {"order": "spins opposed in half of the Ag–Ag pairs at 3.67 Å, all at 4.86 Å and none at 5.56 Å", "energy_meV_per_magnetic_atom": 14.7}]}, "ground_state": {"method": "r²SCAN", "program": "dft", "energy_above_hull_meV_per_atom": 15}, "notes_on_the_results": {"notes": ["By their coarse meshes of k-points, the list's energies can be several meV off.", "The crystal's relaxation began in space group P2_1/c with 24 atoms in the primitive cell, and didn't keep that symmetry.", "The crystal lies 15 meV per atom above another structure of this formula, one built by analogy with a form of AgNpO₄, in space group P2_1/c.", "Spins are opposed in all of the Ag–Ag pairs at 3.61 Å and in all at 3.67 Å. The spins form alternating (101) layers, 2.4 Å apart.", "This is the lowest state found from 17 collinear starts. The list's distances and energies, per Ag, are from rougher runs with fewer k-points, on the structure to which parallel spins first relaxed. Some spins of a parallel start turned over by themselves, so there is no relaxed parallel state to compare with. The list leaves out further states, from +15.4 up. In the list, the state at +2.1 is a metal.", "The state that parallel spins led to gains 25 meV per Ag by a distortion that changes the crystal's symmetry, to which an opposed order led.", "Without a U, the gap in r²SCAN of a compound with moments on an open d shell can be several times too narrow."]}}